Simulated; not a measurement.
{"formula": "La4Si7", "space_group": "C222_1", "property": "orbital make-up of the electronic states", "method": {"name": "r²SCAN, with Löwdin's projections of the states", "program": "our DFT code", "known_error": "In our tests on 61 crystals, our DFT code and VASP agreed within 0.05 eV on a centre and 1 point on a share nine times in ten, but another choice of orbitals often changes a share by 10 to 60% of itself, and typically moves a centre by 0.1 eV, or by 0.3 for an early metal's d and 0.7 for a metal's p."}, "notes": ["Our DFT code projects the states on free atoms' orbitals, made orthogonal by Löwdin's method, and our own script averages over energy, so counts and shares are approximate.", "A shell's centre is the mean energy of the middle 80% of its filled states, over all its element's atoms, and its marks are the means around their 10% and 90% points. Its count includes its share of the bonds, so a formally empty shell has one too.", "Energies are from the Fermi level, and states are counted down to −12 eV, or −17 for La 5d and Si 3p. A shell may have gaps between its marks, so its centre is a mean and needn't be a level. Weight in a distant band can pull a mark far out, and the centre too.", "Densities of states are of both spins, and are converged to about 5%, except beside narrow peaks and in dips. Those at the Fermi level are averaged over about 0.1 eV, so beside a steep edge they take in its tail.", "The rest of the states lies in shells that aren't named, such as most elements' outer s, or in no orbital, as between the atoms. Most metals' empty p shells aren't projected on, so their neighbours' counts and shares take in part of that weight.", "The d shell of La is wide enough to take in part of the neighbours' states, so its weight in the filled states and at the Fermi level can be too high.", "The f shell of La is empty in the free atom, so its count is mixed in from other states, and its weight in the filled states and at the Fermi level depends much on the projection."], "caution": "The crystal's structure or ground state is in some doubt; see the notes after the results.", "structure": {"cell": {"a": 6.017, "b": 14.104, "c": 12.025}, "sites": [["La", "4a", 0.0204, 0, 0], ["La", "4b", 0, 0.4972, 0.25], ["La", "8c", 0.2362, 0.2503, 0.3737], ["Si", "4b", 0, 0.9207, 0.25], ["Si", "8c", 0.0243, 0.4154, 0.9971], ["Si", "8c", 0.2304, 0.1684, 0.626], ["Si", "8c", 0.2426, 0.3352, 0.6243]], "relaxed_in": "r²SCAN", "starting_structure": "a guess, made by putting other elements into another crystal's structure, and relaxing or resizing it with learned potentials"}, "values": {"filled_shells": {"La 5d": {"electrons_per_atom": 2.2, "centre_eV": -2.54, "lower_mark_eV": -7.9, "upper_mark_eV": -0.5}, "La 4f": {"electrons_per_atom": 0.2, "centre_eV": -1.79, "lower_mark_eV": -5.8, "upper_mark_eV": -0.2}, "Si 3p": {"electrons_per_atom": 2.8, "centre_eV": -3.33, "lower_mark_eV": -7.6, "upper_mark_eV": -1.2}}, "states_at_the_fermi_level_per_eV_per_atom": 0.45, "mean_states_per_eV_per_atom_in_ranges_from_the_fermi_level": {"−1.5 to 0 eV": 0.37, "−0.3 to 0 eV": 0.44, "0 to 0.3 eV": 0.44, "0 to 1.5 eV": 0.62}, "shares_at_the_fermi_level_percent": {"La 5d": 43, "Si 3p": 32, "La 4f": 9, "the rest": 16}, "states_at_the_fermi_level_per_eV_per_atom_of_its_element": {"La 5d": 0.54, "La 4f": 0.12, "Si 3p": 0.23}}, "ground_state": {"method": "r²SCAN", "program": "our DFT code", "energy_above_hull_meV_per_atom": 2, "magnetic_order": "none"}, "notes_on_the_results": {"notes": ["Within 1.5 eV of the Fermi level the density of states, per eV and atom and averaged over about 0.1 eV, is highest (0.85) at the upper end of that range. Within 1.5 eV of the Fermi level it is lowest (0.24) at −0.55 eV.", "The remaining notes are on the crystal's structure and ground state.", "Only estimates put some other structures of this formula higher, so one may still be lower. They rest partly on a stored DFT result in ABINIT's r²SCAN, shifted by a fit to the scale of our DFT code's r²SCAN, and partly on a structure that a learned potential relaxed, and DFT didn't."]}, "run_times": {"this_property": ["Our DFT code, r²SCAN single point with density of states (22 atoms, 147 k-points, 864-point k-mesh for the density of states): 3.3 min on 16 vCPUs (AMD EPYC)."]}}